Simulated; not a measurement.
{"property": "how strain changes a point defect's energies", "host": "fluorite-type CaF2", "formula": "CaF2", "defect": "an interstitial H paired with an interstitial H", "symbol": "H_i–H_i", "method": "Plane-wave PAW DFT, in a supercell of 120 sites with one k-point away from Γ, Gaussian smearing of 0.01 eV and no symmetry, at 0 K and without vibrations, dispersion or spin–orbit coupling. Each charge starts from its own lowest site, structure and spin, which a search of many sites, rebonded shapes and random moves had found in r²SCAN and HSE06, without strain and with an older build. HSE06 relaxed the atoms to 0.005 eV/Å without strain, and to 0.01 at each strain of the series. DD-r²SCAN and r²SCAN each moved the atoms again, without strain. Each method has its own lattice and elastic constants, and its cutoff's middle is 510 eV in HSE06, 570 eV in DD-r²SCAN and 570 eV in r²SCAN. DD-r²SCAN is a dielectric-dependent global hybrid on r²SCAN, whose 45.6% of exact exchange is the inverse of r²SCAN's optical permittivity. G₀W₀ gives only the slope of the host's gap, on r²SCAN's orbitals and lattice and among 4×4×4 k-points. Each relaxed cell was searched for lower electronic states. A strained one starts from the unstrained structure and magnetic order, so another form may come lower under strain. Dipoles come from the stress less the perfect supercell's, averaged over the defect's own symmetry. Charged formation energies have Kumagai and Oba's correction, with r²SCAN's static permittivity and its slope in the strain. Their dipoles take the band edge's own slope, in place of the program's estimated offset.", "known_error": "Against measurements, and as a share of their mean size, HSE06 missed the volumes of 12 dopants in Si, Ge, GaAs and diamond by 20% on average, the pressure shifts of 16 levels in Si, Ge, GaAs and InP by 19%, and the traceless dipoles of 6 defects in Si and diamond by 26%, with every clear sign right. Most of those levels' shifts are largely the band's own. No other host was checked, and so no oxide or nitride.", "definitions": "Strain and stress are positive in tension. The conventional cell's a lies along x and its b in the plane of x and y, and tensors are listed as xx, yy, zz, yz, xz and xy. The elastic dipole is minus the formation energy's slope in the strain, with the atoms' chemical potentials fixed. The relaxation volume is that energy's slope in the pressure, where 1 Å³ is 6.24 meV/GPa. It's the crystal's change of volume at a fixed number of sites. An atom's listed neighbours are only its nearest, and may leave out bonds that are over about a tenth longer. A charged defect's values depend on where its electrons go, and have the Fermi level tied to the valence band's top unless they name the conduction band. Where a strain splits either edge, dipoles and slopes take its mean, while the series takes the highest valence state and the lowest conduction one. Under biaxial strain the crystal is a film on the named plane with a free face, and under uniaxial stress a bar along the named direction with free sides, both by linear elasticity. Slopes are for the printed orientation under each equivalent plane or direction. The series takes at each sign the one that lowers the energy most, as if the defect could turn. Each charge is oriented and turned by itself, so the difference of two charges' printed slopes needn't be a level's.", "notes": ["At the charge +2: In the search this pair lay above its separated parts at every Fermi level, so it isn't bound, and would last only while they can't move.", "By the search it can also take the charge -2, at which it wasn't strained.", "In HSE06 the correction for the charge's images gives +6 Å³ of the relaxation volume of the charge +2, which is less sure for that."], "host_crystal": {"space_group": "Fm-3m", "a_b_c_Å": {"HSE06": [5.468, 5.468, 5.468], "DD-r²SCAN": [5.404, 5.404, 5.404], "r²SCAN": [5.438, 5.438, 5.438]}, "volume_per_atom_Å3": {"HSE06": 13.62, "DD-r²SCAN": 13.15, "r²SCAN": 13.4}, "bulk_modulus_GPa": {"HSE06": 83, "DD-r²SCAN": 95, "r²SCAN": 89}, "elastic_constants_in_HSE06_GPa": {"C11": 165, "C12": 43, "C44": 32}, "band_gap_eV": {"HSE06": 9.34, "DD-r²SCAN": 12.89, "r²SCAN": 8.03}, "gap_under_pressure_meV_per_GPa": {"HSE06": 76.0, "DD-r²SCAN": 70.9, "r²SCAN": 67.1, "G₀W₀": 65.9}, "dipole_to_add_per_unit_charge_for_the_conduction_band_in_HSE06_eV": [6.3, 6.3, 6.3, 0.0, 0.0, 0.0]}, "states": [{"charge": 2, "net_spin_μB": 0, "structure_in_HSE06": {"point_group_within_0.1_Å": "-1", "in_words": "One H lies between the sites, with 2 F at 1.07 to 1.17 Å. A second has the same distances. The host's other largest moves are F by 0.49 Å, F by 0.49 Å, Ca by 0.35 Å and Ca by 0.35 Å.", "nearest_atoms_Å": ["H -0.10 1.26 -1.62", "H 0.10 -1.26 1.62", "F 0.01 1.32 -2.69", "F -0.01 -1.32 2.69", "F 0.15 -1.24 0.45", "F -0.15 1.24 -0.45", "Ca -1.60 3.00 -1.36", "Ca 1.60 -3.00 1.36"]}, "Bader_charges_and_volumes_in_HSE06": "H +0.73 e and 0.8 Å³; H +0.73 e and 0.8 Å³; the perfect host's Ca +1.71 e and 11.4 Å³; the perfect host's F -0.86 e and 14.6 Å³", "elastic_dipole_eV": {"HSE06": [11.6, 11.3, 5.4, 0.6, 0.5, -5.1], "DD-r²SCAN": [11.7, 11.6, 4.6, 0.5, 0.3, -5.7], "r²SCAN": [11.4, 11.4, 4.4, 0.4, 0.2, -5.3]}, "relaxation_volume_Å3": {"HSE06": 18.1, "DD-r²SCAN": 15.8, "r²SCAN": 16.2}, "relaxation_volume_with_the_Fermi_level_at_the_conduction_band_Å3": {"HSE06": 42.5, "DD-r²SCAN": 38.5, "r²SCAN": 37.7}, "slopes_of_the_formation_energy": {"meV_per_%_of_biaxial_strain": {"(0 0 1)": {"HSE06": -202, "DD-r²SCAN": -207, "r²SCAN": -203}, "(0 1 0)": {"HSE06": -111, "DD-r²SCAN": -98, "r²SCAN": -94}, "(1 0 0)": {"HSE06": -107, "DD-r²SCAN": -97, "r²SCAN": -93}}, "meV_per_%_of_strain_under_uniaxial_stress": {"[1 1 0]": {"HSE06": 23, "DD-r²SCAN": 24, "r²SCAN": 24}, "[1 -1 0]": {"HSE06": -128, "DD-r²SCAN": -140, "r²SCAN": -132}, "[1 0 -1]": {"HSE06": -21, "DD-r²SCAN": -23, "r²SCAN": -23}, "[0 1 1], [1 0 1]": {"HSE06": -37, "DD-r²SCAN": -33, "r²SCAN": -29}, "[0 1 -1]": {"HSE06": -18, "DD-r²SCAN": -19, "r²SCAN": -18}}}}, {"charge": 0, "net_spin_μB": 0, "structure_in_HSE06": {"point_group_within_0.1_Å": "-3m", "in_words": "One H lies between the sites, with 1 H at 0.73 Å, 1 F at 2.03 Å, 3 F at 2.33 Å and 3 Ca at 2.57 Å. A second has the same distances.", "nearest_atoms_Å": ["H -0.21 -0.21 -0.21", "H 0.21 0.21 0.21", "F -1.38 -1.38 -1.38", "F 1.38 1.38 1.38", "F -1.40 1.40 -1.40", "F 1.40 -1.40 1.40", "F -1.40 -1.40 1.40", "F 1.40 -1.40 -1.40", "F 1.40 1.40 -1.40", "F -1.40 1.40 1.40", "Ca 0.01 -2.76 0.01", "Ca -0.01 2.76 -0.01", "Ca -0.01 -0.01 2.76", "Ca 0.01 0.01 -2.76", "Ca -2.76 0.01 0.01", "Ca 2.76 -0.01 -0.01"]}, "Bader_charges_and_volumes_in_HSE06": "H +0.00 e and 4.2 Å³; H +0.00 e and 4.2 Å³", "elastic_dipole_eV": {"HSE06": [2.7, 2.7, 2.7, -0.3, -0.3, -0.3], "DD-r²SCAN": [2.8, 2.8, 2.8, -0.3, -0.3, -0.3], "r²SCAN": [2.8, 2.8, 2.8, -0.3, -0.3, -0.3]}, "relaxation_volume_Å3": {"HSE06": 5.2, "DD-r²SCAN": 4.7, "r²SCAN": 4.9}, "slopes_of_the_formation_energy": {"meV_per_%_of_biaxial_strain": {"(0 0 1), (0 1 0), (1 0 0)": {"HSE06": -40, "DD-r²SCAN": -40, "r²SCAN": -40}}, "meV_per_%_of_strain_under_uniaxial_stress": {"[1 1 0], [0 1 1], [1 0 1]": {"HSE06": -6, "DD-r²SCAN": -7, "r²SCAN": -6}, "[1 -1 0], [1 0 -1], [0 1 -1]": {"HSE06": -15, "DD-r²SCAN": -16, "r²SCAN": -15}}}}], "levels": [{"transition": "(+2/0)", "above_the_valence_band_eV": {"HSE06": 4.01, "DD-r²SCAN": 6.09, "r²SCAN": 2.72}, "growth_of_its_distance_from_the_valence_band_meV_per_GPa": {"HSE06": -40, "DD-r²SCAN": -35, "r²SCAN": -35}, "growth_of_its_distance_from_the_conduction_band_meV_per_GPa": {"HSE06": 116, "DD-r²SCAN": 106, "r²SCAN": 102}}], "agreement_of_the_methods": "Each of the defect's volumes and slopes has 3 methods. Of the 15 that aren't close to zero, they agree on every sign, and their range is a median 9% of the largest size. They agree on the order of the charges' volumes.", "series_in_HSE06": {"hydrostatic_pressure": {"volume_change_%": [-1.5, 0.0, 1.5], "pressure_GPa": [1.3, 0.0, -1.21], "band_gap_eV": [9.437, 9.341, 9.246], "charge_+2": {"change_in_formation_energy_meV": [142, 0, -148], "the_same_at_the_conduction_band_meV": [335, 0, -337], "mean_distance_from_H_to_its_2_nearest_F_Å": [1.12, 1.121, 1.122]}, "charge_0": {"change_in_formation_energy_meV": [41, 0, -40], "mean_distance_from_H_to_its_1_nearest_H_Å": [0.729, 0.729, 0.73]}, "(+2/0)_above_the_valence_band_eV": [3.959, 4.01, 4.064]}, "biaxial_strain_on_(0 0 1)_unless_another_is_named": {"strain_%": [-2.0, -1.0, 0.0, 1.0, 2.0], "stress_GPa": [-3.94, -1.91, 0.0, 1.8, 3.49], "volume_change_per_unit_strain": 1.48, "band_gap_eV": [9.45, 9.402, 9.341, 9.188, 9.03], "rise_of_the_valence_top_beyond_its_mean_slope_meV": [63, 29, 0, 56, 113], "charge_+2": {"plane": ["(1 0 0)", "(1 0 0)", null, "(0 0 1)", "(0 0 1)"], "change_in_formation_energy_meV": [324, 164, 0, -87, -175], "the_same_at_the_conduction_band_meV": [543, 286, 0, -393, -796], "mean_distance_from_H_to_its_2_nearest_F_Å": [1.117, 1.119, 1.121, 1.12, 1.12]}, "charge_0": {"change_in_formation_energy_meV": [66, 37, 0, -43, -91], "mean_distance_from_H_to_its_1_nearest_H_Å": [0.727, 0.728, 0.729, 0.73, 0.731]}, "(+2/0)_above_the_valence_band_eV": [3.88, 3.946, 4.01, 4.032, 4.052]}, "uniaxial_stress_along_[1 1 0]_unless_another_is_named": {"strain_%": [-1.0, 0.0, 1.0], "stress_GPa": [-0.98, 0.0, 0.94], "volume_change_per_unit_strain": 0.38, "band_gap_eV": [9.358, 9.341, 9.302], "rise_of_the_valence_top_beyond_its_mean_slope_meV": [7, 0, 14], "charge_+2": {"direction": ["[1 1 0]", null, "[1 -1 0]"], "change_in_formation_energy_meV": [-10, 0, -96], "the_same_at_the_conduction_band_meV": [24, 0, -174], "mean_distance_from_H_to_its_2_nearest_F_Å": [1.121, 1.121, 1.12]}, "charge_0": {"direction": ["[1 1 0]", null, "[1 -1 0]"], "change_in_formation_energy_meV": [7, 0, -15], "mean_distance_from_H_to_its_1_nearest_H_Å": [0.73, 0.729, 0.73]}, "(+2/0)_above_the_valence_band_eV": [4.018, 4.01, 4.05]}}, "run_times": ["HSE06 relaxation and search for lower states of the perfect supercell, in the DFT code (120 atoms): 22 s on one H200.", "HSE06 relaxation and search for lower states, in the DFT code, 2 runs (122 atoms): 31 to 34 s each on one H200.", "HSE06 relaxations and searches for lower states under strain of the perfect supercell, in the DFT code, 5 runs (120 atoms): 34 to 62 s each on one H200.", "HSE06 relaxations and searches for lower states under strain, in the DFT code, 2 runs (122 atoms): 144 to 172 s each on one H200.", "DD-r²SCAN relaxation and search for lower states of the perfect supercell, in the DFT code (120 atoms): 37 s on one H200.", "DD-r²SCAN relaxation and search for lower states, in the DFT code, 2 runs (122 atoms): 38 to 47 s each on one H200.", "r²SCAN relaxation and search for lower states of the perfect supercell, in the DFT code (120 atoms): 142 s on 8 vCPUs (AMD EPYC).", "r²SCAN relaxation and search for lower states, in the DFT code, 2 runs (122 atoms): 94 to 133 s each on 8 vCPUs (AMD EPYC)."]}